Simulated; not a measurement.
{"reaction": "Rh(EtCp) + SiH2Cl2 → RhH(SiHCl2)(EtCp)", "what": "Oxidative addition in the gas: the metal inserts into the Si–H bond of SiH2Cl2.", "abbreviations": {"EtCp": "ethylcyclopentadienyl, C7H9"}, "about": "One reaction of two uncharged molecules in the gas. The first is a precursor for atomic layer or chemical vapour deposition, a fragment of one or the product of its earlier exchanges, and the other a co-reactant, etchant, by-product or radical that it may meet. Such reactions run where doses overlap, and are only analogues of those on a surface. The reaction was listed by rule, so the same pair may react faster in another way, and its molecules may never have been made. Each is taken as a monomer, though some, such as BH3 and many of Al's, dimerise. Formulas show which atoms are joined, and no multiple bonds.", "method": {"program": "PySCF 2.15.1, in Gaussian basis sets with density fitting. Elements beyond Kr have scalar-relativistic core potentials, and lighter ones no relativity.", "search": "The learned potential OrbMol-v2 searched each molecule's shapes, conformers and spins. It sought the path from random guesses with the bonds half made, and by drawing the free molecules together, and followed each saddle down on both sides. Isomers of one complex are taken to interconvert freely.", "structures": "The lowest few forms of each molecule and the lowest path's saddles were relaxed in ωB97X-D3(BJ), in def2-TZVP with def2-SVP on C and H. So were that path's intermediates, and the reactants' complex and the deepest one where the potential binds them by over 34 kJ/mol, in one whole spin. That functional also gave the harmonic vibrations (by finite differences), the dipoles, the Mayer bond orders and the Hirshfeld charges, whose free atoms are spherical, spin-restricted Hartree–Fock ones.", "energies": "Single points on those structures in def2-TZVPD, with no counterpoise correction. ωB97M-V is the main method, and each molecule has the spin that is lowest in it. Open shells are unrestricted, and so is a singlet saddle, pair's complex or molecule with a partly filled d shell, where ωB97X-D3(BJ) finds that lower. Those states were tested for stability only in that functional, from which the others start. The d⁰ molecules of Cr, Ru and Os were tested too, unless a doubt says otherwise, but are taken as open shells only where all four functionals prefer that by 8 kJ/mol or more, since exact exchange favours it. Other singlet molecules are restricted and untested. r²SCAN has no exact exchange, and usually puts barriers too low. Spin–orbit coupling is left out, but for the levels of free O, OH and halogen atoms, which are from separate first-order PBE0 runs in our DFT code.", "thermal_terms": "Ideal gases at 1 bar, of rigid rotors with unscaled harmonic vibrations, each in one conformer. The entropy of modes under about 100 cm⁻¹ is damped by Grimme's formula. All the methods share these terms.", "rates": "Transition-state theory from the free reactants over each saddle, with Eckart's tunnelling. That is in series with their meeting, as hard spheres 5 Å across, and with the products' parting, by detailed balance with such a meeting (or for a single product, with its falling apart at kT/h). They're forward rates, in the limit of high pressure, with any complex in a steady state. An error of 10 kJ/mol changes one eightfold at 300 °C. The shared entropies' error can be tenfold too, and isn't in the spread."}, "known_errors": ["Against measurements on small molecules, ωB97M-V missed three of our five marks. Its reaction enthalpies are off by 7 kJ/mol on average (8%) in 27 cases with no transition metal, which passed, and by 20 (24%) in 14 with one, which missed. Its 16 rates of abstraction are off threefold on average, which passed. Its 12 other rates are off twentyfold, and their changes between like cases by 106%, which missed. The worst are its only two of transition metals: Ti(NMe2)4 with NH3 is ten million times too slow, for no known reason, and Fe(CO)4 with H2, which changes spin, 20,000 times too fast. Its 20 activation energies are off by 7 kJ/mol (42%), which missed. In that order CCSD(T), which lacks that Ti case, is off by 6%, 16%, elevenfold, eightfold and 21%. Four more cases have no calculated rate. Nearly all the rates are of silanes and germanes, and none is of Mo, W, Ru, Rh or Ir, nor of an exchange between centres, a silylation, an addition to an oxo or a transfer of O.", "In 47 random cases with a rate, most of them small, a separate search from other random starts gave one over ten times higher in 1 (2%), by 300,000 times, and over ten times lower in 2.", "DFT refines only the potential's lowest saddle for a stage, unless that fails. "], "molecules": {"Rh(EtCp)": {"spin": "triplet", "other_spins_over_it_kJ_mol": {"singlet, as one determinant that mixes spins (⟨S²⟩ is 1.00 in ωB97M-V), so the pure spin's gap can be twice this": {"ωB97M-V": 26.9, "PW6B95-D3(BJ)": 24.5, "PBE0-D3(BJ)": 25.5, "r²SCAN-D4": 23.7}}, "charges_e": ["Rh +0.23"], "dipole_D": 1.5, "symmetry_number": 1}, "SiH2Cl2": {"spin": "singlet", "reacting_bonds": ["Si–H 1.47 Å, order 0.94"], "charges_e": ["Si +0.35"], "dipole_D": 1.23, "symmetry_number": 2}, "RhH(SiHCl2)(EtCp)": {"spin": "singlet", "reacting_bonds": ["Rh–Si 2.19 Å, order 0.96", "Rh–H 1.57 Å, order 0.74"], "charges_e": ["Rh +0.18"], "dipole_D": 2.92, "symmetry_number": 1}}, "the_parted_bond_in_the_product": "Si–H 2.22 Å, order 0.19", "reaction_enthalpy_at_298_K_kJ_mol": {"ωB97M-V": -211.5, "PW6B95-D3(BJ)": -216.2, "PBE0-D3(BJ)": -226.3, "r²SCAN-D4": -258.7, "range": "47.2 kJ/mol, 21% of their mean size", "signs": "agree"}, "of_which_zero_point_kJ_mol": 5.6, "reaction_entropy_at_298_K_J_mol_K": -194.5, "ωB97M-V_reaction_free_energy_at_1_bar_kJ_mol": {"100 °C": -138.2, "200 °C": -117.9, "300 °C": -97.7, "400 °C": -77.6}, "paths": [{"whole_spin": "singlet", "tries": 100, "path": "The lowest found. A lower one may exist.", "stages": [{"no_barrier": "On the potential the free reactants can fall together into the product with no barrier. ωB97X-D3(BJ) single points at 21 places on that approach, from +48 to -244 kJ/mol over those molecules in their lowest spins, show none over 4 kJ/mol, though one between two of them wouldn't show, and that functional and basis tend to bind more than ωB97M-V does."}]}, {"whole_spin": "triplet", "tries": 312, "path": "None was found, which doesn't show that the reaction is slow.", "lowest_complexes_found": [{"what": "an intermediate with both the old and the new bonds", "enthalpy_over_the_free_reactants_at_298_K_kJ_mol": {"ωB97M-V": -123.6, "PW6B95-D3(BJ)": -131.4, "PBE0-D3(BJ)": -146.4, "r²SCAN-D4": -176.4, "range": "52.8 kJ/mol, 37% of their mean size", "signs": "agree"}, "entropy_at_298_K_J_mol_K": -179.6, "parting": ["Si–H 1.88 Å, order 0.34"], "forming": ["Rh–Si 2.29 Å, order 0.87", "Rh–H 1.61 Å, order 0.64"], "charge_on_the_first_reactants_atoms_e": 0.24, "spin_on_them": 1.85}]}], "rates": {"whole_spin": "singlet", "no_saddle": "The methods enter only by the reaction's free energy, so their agreement says nothing of the rate's error.", "°C": [100, 200, 300, 400], "log10_rate_constant_cm3_per_molecule_and_s": {"hard spheres": [-9.6, -9.5, -9.5, -9.4]}, "ωB97M-V_log10_chance_per_collision": [0.0, 0.0, 0.0, 0.0], "ωB97M-V_limited_at_300_°C_by": "the reactants' meeting, so this is only a ceiling, and the need to line up can make the real rate far lower"}, "doubts": ["A single product has to lose its energy in collisions, so at a reactor's low pressure the rate can be far lower, or the product may fall apart in another way.", "Some of these results are doubtful; see the notes after them."], "notes_on_the_results": {"doubts": ["In ωB97X-D3(BJ) RhH(SiHCl2)(EtCp) has a singlet form at least 13 kJ/mol lower, in which one Si–H bond has parted, so it may not last.", "The rate is the singlet path's, which the reactants in their lowest spins can reach only by a change of spin. That crossing wasn't calculated, and can make it far slower.", "In the product an atom bridges the metal and a Si (Si–Cl 2.15 Å, order 0.85), which its formula doesn't show."]}, "run_times": ["search over shapes, conformers and spins, with the learned potential OrbMol-v2, 3 runs (5 to 22 atoms): 13 to 157 s each on 4 vCPUs (AMD EPYC, Intel Xeon).", "ωB97X-D3(BJ) relaxations and vibrations, and single points in four functionals, in PySCF, 3 runs (17 to 22 atoms): 1,282 to 7,038 s each on 16 vCPUs (AMD EPYC).", "ωB97X-D3(BJ) relaxations and vibrations, and single points in four functionals, in PySCF (5 atoms): 66 s on 4 vCPUs (AMD EPYC).", "search for a reaction's path, with the learned potential OrbMol-v2, 3 runs (22 atoms): 554 to 1,393 s each on 16 vCPUs (AMD EPYC, Intel Xeon).", "ωB97X-D3(BJ) single points along a path, in PySCF (22 atoms): 3,073 s on 16 vCPUs (Intel Xeon).", "ωB97X-D3(BJ) relaxation of a complex, its vibrations, and single points in four functionals, in PySCF (22 atoms): 7,344 s on 16 vCPUs (AMD EPYC)."]}